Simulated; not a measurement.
{"material": "amorphous Si₃₆Mg₃₄Y₂₂Ti₈ oxynitride with 31% N", "family": "silicate, aluminate and oxynitride glasses", "design": {"Al": 0, "Mg": 34, "Sr": 0, "La": 0, "Y": 22, "Sc": 0, "Ta": 0, "Ti": 8, "nitrogen": 31}, "nominal_atomic_percent": {"Si": 15.37, "Mg": 14.52, "Y": 9.39, "Ti": 3.42, "O": 39.54, "N": 17.76}, "method": "One small cell of this glass, which a learned potential quenched from the melt. r²SCAN in the DFT code relaxed the atoms without spin, in a cell whose volume the potential had set, and HSE06 was run on the result. A gap lies between a cell's highest filled and lowest empty levels at Γ, so tail and defect states count. The formation energy is from the elements' crystals and O₂ and N₂ molecules, with no correction. The quench is many orders of magnitude faster than any real melt's, and the glass has no hydrogen or pores, so a deposited film may be denser or lighter. This composition may crystallise, unmix or lose nitrogen when it is really melted.", "check_against_measurements": "None of these values has been checked against measurements.", "atoms_in_the_cell": {"Mg": 12, "N": 15, "O": 32, "Si": 13, "Ti": 3, "Y": 7}, "shows_crystalline_order": false, "formation_energy_ev_per_atom": -2.509, "r2scan_gap_ev": 2.709, "hse06_gap_ev": 3.808, "relaxation": {"converged": true, "steps": 7, "energy_change_ev": -0.137, "largest_force_left_ev_per_angstrom": 0.041}, "structure_from_the_learned_potential": {"cubic_cell_side_angstrom": 10.057, "positions_angstrom": {"Mg": [[2.482, 8.382, 0.338], [6.092, 3.435, 0.232], [4.61, 4.913, 6.809], [6.1, 0.326, 3.084], [4.371, 0.663, 0.89], [9.686, 8.438, 1.84], [9.296, 5.109, 7.26], [8.76, 9.996, 4.844], [0.785, 3.539, 1.947], [1.689, 6.773, 7.522], [2.434, 9.786, 7.964], [1.82, 0.638, 3.225]], "N": [[6.058, 3.35, 4.654], [8.827, 0.282, 9.956], [2.783, 9.244, 4.487], [2.14, 4.911, 0.911], [4.166, 6.771, 0.46], [3.17, 6.751, 3.099], [3.642, 4.619, 5.039], [6.402, 8.996, 8.392], [4.502, 4.477, 2.455], [6.922, 5.354, 0.04], [5.511, 6.397, 7.917], [0.254, 3.514, 6.199], [7.98, 7.299, 1.769], [6.496, 1.694, 9.009], [7.343, 2.372, 1.487]], "O": [[9.816, 8.333, 3.941], [8.252, 6.769, 8.082], [1.213, 4.93, 3.859], [5.819, 6.121, 4.747], [4.606, 1.595, 2.904], [5.304, 8.67, 3.727], [9.079, 5.545, 5.225], [7.66, 8.518, 5.676], [0.605, 5.554, 8.692], [4.066, 0.343, 9.026], [1.412, 9.859, 9.566], [1.917, 6.753, 5.564], [3.168, 5.324, 8.194], [4.554, 3.074, 7.368], [5.323, 0.607, 6.632], [0.875, 2.303, 0.212], [8.782, 0.978, 6.782], [6.291, 10.026, 1.118], [3.431, 9.248, 1.865], [3.124, 7.868, 8.341], [7.536, 1.168, 4.057], [9.55, 5.051, 1.037], [4.046, 2.658, 0.614], [7.508, 4.898, 2.728], [9.428, 3.293, 3.564], [7.443, 4.393, 7.587], [0.798, 8.673, 6.969], [0.617, 0.661, 4.888], [2.121, 1.585, 7.2], [0.85, 7.343, 0.659], [0.518, 0.177, 1.896], [2.328, 2.537, 2.815]], "Si": [[0.8, 5.764, 0.263], [0.367, 0.735, 0.348], [2.535, 5.754, 4.408], [3.83, 2.89, 2.255], [5.147, 4.72, 4.144], [7.996, 5.638, 1.34], [3.719, 8.432, 3.302], [4.062, 6.563, 8.823], [5.556, 0.406, 8.331], [7.383, 1.079, 0.344], [3.476, 5.729, 1.666], [7.023, 5.741, 8.444], [10.01, 4.301, 4.727]], "Ti": [[7.541, 2.927, 3.237], [0.432, 1.708, 6.403], [1.183, 8.55, 5.132]], "Y": [[3.886, 2.202, 5.562], [6.938, 2.452, 6.726], [6.272, 7.879, 0.38], [2.646, 3.212, 8.965], [5.658, 8.275, 6.255], [7.822, 6.887, 4.065], [8.632, 9.012, 7.946]]}}, "structure_relaxed_by_dft": {"cubic_cell_side_angstrom": 10.057, "positions_angstrom": {"Mg": [[2.492, 8.38, 0.339], [6.08, 3.423, 0.235], [4.598, 4.92, 6.831], [6.089, 0.343, 3.101], [4.377, 0.666, 0.89], [9.705, 8.426, 1.844], [9.278, 5.099, 7.24], [8.759, 10.0, 4.86], [0.782, 3.546, 1.927], [1.699, 6.763, 7.533], [2.445, 9.795, 7.965], [1.787, 0.681, 3.223]], "N": [[6.064, 3.351, 4.685], [8.816, 0.249, 9.96], [2.754, 9.282, 4.464], [2.144, 4.902, 0.89], [4.166, 6.782, 0.469], [3.135, 6.768, 3.099], [3.64, 4.628, 5.061], [6.422, 9.02, 8.377], [4.491, 4.491, 2.477], [6.909, 5.348, 0.047], [5.508, 6.401, 7.94], [0.24, 3.484, 6.169], [7.997, 7.295, 1.751], [6.494, 1.707, 9.023], [7.335, 2.34, 1.506]], "O": [[9.824, 8.362, 3.952], [8.246, 6.759, 8.101], [1.215, 4.936, 3.842], [5.821, 6.132, 4.734], [4.606, 1.605, 2.889], [5.276, 8.691, 3.721], [9.095, 5.523, 5.215], [7.682, 8.512, 5.679], [0.598, 5.551, 8.68], [4.081, 0.329, 9.023], [1.399, 9.846, 9.554], [1.923, 6.746, 5.571], [3.162, 5.324, 8.209], [4.532, 3.091, 7.404], [5.323, 0.629, 6.639], [0.855, 2.286, 0.196], [8.787, 0.959, 6.804], [6.281, 10.019, 1.113], [3.424, 9.249, 1.85], [3.139, 7.864, 8.33], [7.538, 1.182, 4.088], [9.554, 5.049, 1.021], [4.045, 2.663, 0.613], [7.529, 4.899, 2.734], [9.451, 3.274, 3.525], [7.428, 4.393, 7.565], [0.828, 8.719, 6.942], [0.604, 0.73, 4.879], [2.138, 1.586, 7.199], [0.854, 7.34, 0.64], [0.51, 0.178, 1.891], [2.319, 2.552, 2.788]], "Si": [[0.796, 5.765, 0.252], [0.355, 0.715, 0.345], [2.537, 5.744, 4.406], [3.829, 2.901, 2.26], [5.153, 4.714, 4.171], [7.997, 5.632, 1.338], [3.703, 8.453, 3.289], [4.054, 6.559, 8.843], [5.569, 0.424, 8.329], [7.38, 1.063, 0.336], [3.473, 5.734, 1.665], [7.018, 5.724, 8.45], [10.014, 4.28, 4.693]], "Ti": [[7.547, 2.904, 3.233], [0.422, 1.687, 6.404], [1.203, 8.522, 5.119]], "Y": [[3.873, 2.194, 5.625], [6.97, 2.437, 6.695], [6.295, 7.881, 0.374], [2.633, 3.216, 9.004], [5.707, 8.257, 6.294], [7.824, 6.862, 4.047], [8.653, 9.005, 7.963]]}}, "run_times": ["a learned potential's quench at 7 K/ps in LAMMPS, 4 melts to a run, 4 runs (398 to 401 atoms): 2,992 to 3,044 s each on 4 vCPUs (Intel Xeon).", "a learned potential's quench of 6 small cells in LAMMPS (80 atoms): 176 s on 4 vCPUs (Intel Xeon).", "r²SCAN relaxation, 6 runs (79 to 82 atoms): 38 to 377 s each on 16 vCPUs (AMD EPYC, Intel Xeon).", "r²SCAN single point, 6 runs (79 to 82 atoms): 7 to 18 s each on 16 vCPUs (AMD EPYC, Intel Xeon).", "HSE06 single point, 6 runs (79 to 82 atoms): 15 to 32 s each on 16 vCPUs (AMD EPYC, Intel Xeon)."]}